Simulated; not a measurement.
{"formula": "Gd5O4(TeO3)2I3", "space_group": "C2/m", "property": "effective masses", "method": {"name": "r²SCAN without spin–orbit coupling or phonons, as the bare bands' conductivity masses, averaged over each edge's carriers at 300 K", "program": "The DFT code and BoltzTraP2 26.3.1", "known_error": "We have no test on magnets, whose masses depend strongly on the functional."}, "notes": ["A carrier's mass is the harmonic mean over directions.", "The distance to the next band is the least at one k-point, among the states within 0.1 eV of the edge.", "Spin–orbit coupling on its heavy atoms can change the masses markedly.", "The moments are held in their order, which a real crystal may have lost at 300 K. Another order, even of nearly the same energy, can halve or double a heavy mass.", "The remaining notes are on the crystal's structure and ground state.", "The gap in r²SCAN is typically 20 to 30% too narrow, by our tests.", "With spin–orbit coupling a gap in r²SCAN is usually too narrow, so it needn't be nearer the real one than the gap without.", "r²SCAN can choose the wrong magnetic order, or give one to a crystal that really has none."], "caution": "The crystal's structure or ground state is in some doubt; see the notes after the results.", "values": {"electron_mass_mₑ": 1.6, "electron_masses_by_direction_mₑ": {"along b": 0.88, "at 9° from the normal to the ab plane": 1.9, "at 9° from a": 6.0}, "electron_density_of_states_mass_mₑ": 3.0, "effective_density_of_conduction_states_at_300_K_per_cm3": 1.3e+20, "distance_to_the_next_conduction_band_of_its_spin_eV": 0.01, "hole_mass_mₑ": 2.7, "hole_masses_by_direction_mₑ": {"along a": 1.2, "along b": 4.5, "normal to the ab plane": 41}, "hole_density_of_states_mass_mₑ": 3.8, "effective_density_of_valence_states_at_300_K_per_cm3": 1.9e+20, "distance_to_the_next_valence_band_of_its_spin_eV": 0.22}, "structure": {"cell": {"a": 12.627, "b": 5.599, "c": 10.915, "beta": 93.04}, "sites": [["Gd", "2a", 0, 0, 0], ["Gd", "4i", 0.2938, 0, 0.0921], ["Gd", "4i", 0.3905, 0, 0.7938], ["Te", "4i", 0.0781, 0, 0.7021], ["I", "2d", 0, 0.5, 0.5], ["I", "4i", 0.1897, 0, 0.3624], ["O", "4i", 0.2154, 0, 0.7693], ["O", "8j", 0.0404, 0.2442, 0.8137], ["O", "8j", 0.1471, 0.2506, 0.0515]], "relaxed_in": "r²SCAN", "starting_structure": "a guess, made by putting other elements into another crystal's structure, and relaxing or resizing it with learned potentials"}, "ground_state": {"method": "r²SCAN", "program": "dft", "energy_above_hull_meV_per_atom": 0, "magnetic_order": "antiferromagnetic", "kind_of_order_is_decided_in_this_method": false}, "notes_on_the_results": {"notes": ["The magnetic cell is twice as large as the crystal's primitive cell. That folds the bands, so the next band can be the same one, brought from another wavevector.", "The remaining notes are on the crystal's structure and ground state.", "The magnetic order is undecided, since the lowest states are too close to rank with confidence.", "The ground state's band edges weren't searched for again with spin–orbit coupling, so its gap with that may be too wide."]}, "run_times": {"this_property": ["r²SCAN single point with band energies, 9 runs (40 atoms, 60 k-points, spin-polarised): from 58 s (bands at 28 k-points) to 6.6 min (bands at 160 k-points) on 16 vCPUs, summing to 30 min.", "BoltzTraP2, band interpolation and Boltzmann transport (40 atoms, 18 bands, 450 irreducible k-points): 14 s on 4 vCPUs (Intel Xeon).", "Together these used 8.1 vCPU-hours."]}}